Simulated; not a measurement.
{"formula": "LaEuPd4P4", "space_group": "P4/mmm", "property": "magnetic ground state among collinear orders", "method": {"name": "r²SCAN", "program": "dft", "known_error": "On compounds whose moments are Eu's in our tests, it told rightly whether a magnet has a net moment or is an antiferromagnet in 40 of 65, gave a net moment to 25 of the 51 antiferromagnets, and gave moments to all 6 that have no magnetic order. Its competing phases and elements may have used any of our builds. Put on one zero, their energies agreed within 0.13 meV per atom in nine of ten, but about one magnetic run in fifty ended in another state."}, "notes": ["The moments are spins alone, and a site's is that within a sphere whose radius is about 0.4 of its atom's shortest bond.", "r²SCAN puts Eu's filled 4f levels too high, which narrows the gap of a compound of divalent Eu or closes it, and its volume can be 5% too small.", "r²SCAN can choose the wrong magnetic order in a metal."], "caution": "Some of these results are doubtful; see the notes after them.", "values": {"magnetic_order": "antiferromagnetic", "kind_of_order_is_decided_in_this_method": false, "net_moment_μB_per_formula_unit": 0.0, "site_moments_μB": {"Eu": [6.71, -6.71]}, "list_of_orders": [{"order": "the ground state's order (spins opposed in half of the Eu–Eu pairs at 4.20 Å and all at 9.88 Å)", "energy_meV_per_magnetic_atom": -1.8}, {"order": "spins opposed in all of the Eu–Eu pairs at 4.20 Å and all at 9.88 Å", "energy_meV_per_magnetic_atom": -0.9}, {"order": "parallel spins", "energy_meV_per_magnetic_atom": 0}, {"order": "spins opposed in none of the Eu–Eu pairs at 4.20 Å and all at 9.88 Å", "energy_meV_per_magnetic_atom": 1.3}]}, "structure": {"cell": {"a": 4.195, "c": 9.877}, "sites": [["La", "1a", 0, 0, 0], ["Eu", "1d", 0.5, 0.5, 0.5], ["Pd", "4i", 0, 0.5, 0.2528], ["P", "2g", 0, 0, 0.3882], ["P", "2h", 0.5, 0.5, 0.1143]], "relaxed_in": "r²SCAN", "starting_structure": "a guess, made by putting other elements into another crystal's structure, and relaxing or resizing it with learned potentials"}, "ground_state": {"method": "r²SCAN", "program": "dft", "energy_above_hull_meV_per_atom": 11}, "notes_on_the_results": {"notes": ["By their coarse meshes of k-points, the list's energies can be several meV off.", "The magnetic order is undecided, since the lowest states are too close to rank with confidence. One of them has a net moment of 6.6 μB per formula unit, and the values are for another. Spins are opposed in half of the Eu–Eu pairs at 4.20 Å and in all at 5.93 Å. The spins form alternating (101) layers, 3.9 Å apart.", "This is the lowest state found from six collinear starts. The list's distances and energies, per Eu, are from rougher runs with fewer k-points, on the structure relaxed from parallel spins. With the full k-points, and relaxed only where that promised a gain, this state lies 2.7 meV per Eu below parallel spins. Relaxing this order promised next to no gain, so its structure is the one to which the parallel start relaxed. The list leaves out further states, from +2.1 up."]}}